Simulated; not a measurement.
{"material": "Fm-3m GeTe(110) on I4/mcm Ba₃SiO₅(112)", "family": "junctions of semiconductors and insulators", "design": {"substrate": "Ba3SiO5", "film": "GeTe Fm-3m", "fit": 1}, "method": "One abrupt interface between two stoichiometric slabs in vacuum, at 0 K, with the film strained to the substrate. Indices are on the axes of each space group's standard setting. Each crystal was relaxed beforehand in r²SCAN+rVV10 in VASP. The learned potential PET-MAD ranked its faces and endings, and with D3 chose the arrangement, and but for magnetic metals and some other magnets set the film's thinning and inner displacements and each slab's far face, which DFT holds as they are. r²SCAN+rVV10 in our DFT code (PAW, 480 eV, dipole correction) relaxed up to 6 Å on each side of the interface, and the same atoms of each slab alone, for up to three pairs of endings. The values are those of the pair with the highest work of separation less the cost of its two cuts, which is the potential's less what the bare slabs gain in DFT. Band edges are those of the unstrained bulk crystals in HSE06, plus any spin–orbit shift from r²SCAN in VASP, lined up by the atoms' potentials in each slab's middle, and followed to the interface along any field there.", "check_against_measurements": {"summary": "The valence offsets were compared with published measurements on 103 pairs, whatever face was measured, and the conduction offsets on 40, many of them derived from measured gaps. They were 0.91 and 0.93 eV off (root mean square). Half of the valence offsets were within 0.38 eV, but 19 missed by over 1 eV, and the worst by 3.9 eV. Sorted afterwards, those with a face that is said to be made neutral by a partly filled plane, or with a warning of a field, did no better than predicting no change, and those with a gap of over 6 eV were about 1.2 eV off. The work and the dipole are unchecked. About a fifth of the library was added after this comparison: most of its magnets, ordered alloys and semimetals, every crystal of over 24 atoms, and those with Pr, Nd or a noble gas.", "properties": {"valence offset": {"bar": "missed, with a mean error in a change of 0.92 eV, against a bar of 0.35 and 1.76 for predicting no change", "least_change_taken_as_resolved": "0.95 eV"}, "conduction offset": {"bar": "missed, with a mean error in a change of 0.70 eV, against a bar of 0.35 and 1.42 for predicting no change", "least_change_taken_as_resolved": "0.95 eV"}}}, "known_limit": "Our DFT code often warns that a k-mesh, which is shifted off Γ, lacks the crystal's symmetry. For 107 bulk crystals with that warning, the HSE06 gaps were within 0.1 eV of VASP's. Its effect on the slabs is untested.", "warnings": ["Spin–orbit coupling may close or invert GeTe's gap, which these edges don't allow for, so they may be out by a few tenths of an eV.", "Nothing tests how far the two crystals would react in time, or whether this interface could be grown. Other faces, endings or oxygen contents can give very different values."], "caution": "Some of these results are doubtful; see the notes after them.", "substrate": {"formula": "Ba3SiO5", "space_group": "I4/mcm", "lattice_lengths_A": [7.252, 7.252, 11.241], "face": "(112)", "cells_in_the_ending": 1, "outer_planes_before_relaxing": "Ba₂O, BaO₂ at 1.3 Å, O at 1.6 Å, Si₂O₂ at 1.9 Å (the cut goes through a plane of Ba₄O₂, and leaves it partly filled, with Ba₂O)", "on_the_relaxed_bare_face": "each element's outermost atom lies at a depth of 0.0 Å for Ba, 0.2 Å for O and 1.7 Å for Si", "hse06_gap_eV": 4.94, "r2scan_rvv10_gap_without_spin_orbit_coupling_eV": 3.93, "spin_orbit_coupling_included": true, "bare_ionisation_energy_eV": 3.23, "bare_electron_affinity_eV": -1.71}, "film": {"formula": "GeTe", "space_group": "Fm-3m", "lattice_lengths_A": [5.945, 5.945, 5.945], "face": "(110)", "cells_in_the_ending": 1, "outer_planes_before_relaxing": "GeTe, GeTe at 2.1 Å", "on_the_relaxed_bare_face": "each element's outermost atom lies at a depth of 0.0 Å for Te and 0.2 Å for Ge", "note": "The lattice lengths are the unstrained crystal's, and the bare levels the strained film's.", "hse06_gap_eV": 0.28, "r2scan_rvv10_gap_without_spin_orbit_coupling_eV": 0.12, "spin_orbit_coupling_included": true, "bare_ionisation_energy_eV": 4.59, "bare_electron_affinity_eV": 4.31}, "fit": "3 cells of GeTe(110) on 1 of Ba₃SiO₅(112), with [1-1-2] along [11-1], in 78.0 Å² and 156 atoms; the film is strained by +4.5% and −0.4% in the plane and −0.6% along its normal", "values": {"valence_offset_eV": 0.79, "conduction_offset_eV": -3.87, "work_of_separation_J_per_m2": 0.55, "shortest_distance_across_A": 1.85, "interface_dipole_eV": 2.15, "alignment": "straddling (type I), with the lower conduction edge in GeTe and the higher valence edge in GeTe"}, "standard_errors": {}, "definitions": {"valence_offset_eV": "The film's valence edge less the substrate's.", "conduction_offset_eV": "The film's conduction edge less the substrate's.", "work_of_separation_J_per_m2": "The energy to part the interface into two relaxed slabs, with the film still strained.", "shortest_distance_across_A": "The shortest distance between an atom of the substrate and one of the film.", "interface_dipole_eV": "How far joining raises the film's levels against the substrate's, from where a common vacuum level puts them."}, "search": ["the learned potential PET-MAD, with D3's dispersion, relaxed 32 placings, and has a work of separation of 0.56 J/m² for this one", "Ba₃SiO₅ ends, before relaxing and in one cell of its face, in Ba₂O, BaO₂ at 1.3 Å, O at 1.6 Å, Si₂O₂ at 1.9 Å (the cut goes through a plane of Ba₄O₂, and leaves it partly filled, with Ba₂O)", "GeTe ends, before relaxing and in one cell of its face, in GeTe, GeTe at 2.1 Å"], "other_endings": [], "bonding": "shortest distance across 1.85 Å (Ge–O, the film's atom first); contacts within 1.17 times their covalent radii and 0.7 Å of both atoms' shortest: Ge–O 1.3 per nm² at 1.85 Å, Ge–Ba 2.6 per nm² at 3.38–3.39 Å, Te–Ba 3.8 per nm² at 3.45–3.87 Å", "structure": {"cell_A": [[7.608, 0.0, 0.0], [0.0, 10.256, 0.0], [0.0, 0.0, 56.0]], "symbols": "Ba Ba O O O Ba O Si Si O O O Ba O O O Ba Ba Ba Ba O O O Ba O Si Si O O O Ba O O O Ba Ba Ba Ba O O O Ba O Si Si O O O Ba O O O Ba Ba Ba Ba O O O Ba O Si Si O O O Ba O O O Ba Ba Ba Ba O O O Ba O Si Si O O O Ba O O O Ba Ba Ge Te Ge Te Ge Te Ge Te Ge Te Ge Te Ge Te Ge Te Ge Te Ge Te Ge Te Ge Te Ge Te Ge Te Ge Te Ge Te Ge Te Ge Te Ge Te Ge Te Ge Te Ge Te Ge Te Ge Te Ge Te Ge Te Ge Te Ge Te Ge Te Ge Te Ge Te Ge Te Ge Te", "substrate_atoms": 90, "positions_from_the_learned_potential_A": [[4.02, 5.11, 7.3], [6.89, 0.66, 7.15], [4.86, 2.61, 7.34], [6.08, 6.34, 8.4], [6.07, 8.96, 8.25], [0.96, 7.55, 8.29], [3.69, 7.57, 8.42], [5.27, 7.68, 8.85], [5.23, 2.58, 8.92], [1.15, 0.05, 8.61], [1.86, 5.06, 8.56], [6.86, 2.46, 9.11], [1.88, 2.54, 9.19], [4.63, 3.93, 9.65], [4.53, 1.31, 9.68], [5.25, 7.79, 10.5], [6.91, 10.25, 10.77], [6.91, 5.06, 10.69], [3.13, 9.6, 10.54], [3.14, 5.84, 10.76], [0.89, 7.67, 10.93], [1.75, 1.25, 11.89], [1.76, 3.87, 11.88], [4.35, 2.55, 12.11], [7.04, 2.58, 12.3], [1.04, 2.56, 12.58], [1.04, 7.69, 12.58], [4.85, 5.13, 12.58], [4.85, -0.0, 12.58], [2.66, 7.69, 12.88], [5.32, 7.69, 13.09], [0.32, 9.01, 13.24], [0.32, 6.38, 13.24], [1.2, 2.56, 14.21], [2.77, 5.13, 14.47], [2.77, -0.0, 14.47], [6.58, 4.43, 14.47], [6.58, 0.7, 14.47], [4.34, 2.56, 14.73], [5.23, 6.38, 15.7], [5.23, 9.01, 15.7], [0.22, 7.69, 15.85], [2.89, 7.69, 16.06], [4.5, 7.69, 16.37], [4.5, 2.56, 16.37], [0.7, -0.0, 16.37], [0.7, 5.13, 16.37], [6.11, 2.56, 16.67], [1.17, 2.56, 16.88], [3.77, 3.88, 17.03], [3.77, 1.25, 17.03], [4.66, 7.69, 18.0], [6.23, -0.0, 18.26], [6.23, 5.13, 18.26], [2.42, 9.56, 18.26], [2.42, 5.83, 18.26], [0.19, 7.69, 18.52], [1.07, 1.25, 19.49], [1.07, 3.88, 19.49], [3.68, 2.56, 19.64], [6.34, 2.56, 19.85], [0.35, 2.56, 20.16], [0.35, 7.7, 20.17], [4.13, 5.14, 20.13], [4.2, 10.25, 20.06], [1.96, 7.68, 20.49], [4.65, 7.73, 20.64], [7.23, 9.0, 20.83], [7.23, 6.39, 20.85], [0.5, 2.6, 21.8], [2.06, 5.14, 22.05], [2.08, 0.07, 22.0], [5.84, 4.39, 21.95], [5.9, 0.68, 22.19], [3.69, 2.45, 22.17], [4.37, 6.4, 23.17], [4.47, 8.99, 23.05], [7.18, 7.64, 23.55], [2.24, 7.83, 23.98], [3.84, 7.77, 23.88], [3.66, 2.53, 23.82], [0.14, 10.19, 23.9], [7.2, 5.12, 24.02], [5.25, 2.67, 24.23], [0.38, 2.78, 24.6], [2.86, 3.89, 24.25], [2.84, 1.27, 24.4], [4.6, 7.75, 25.42], [4.91, 5.02, 25.37], [1.69, 9.75, 25.67], [6.39, 4.82, 48.63], [1.6, 6.68, 48.85], [2.67, 4.87, 46.99], [0.3, 3.26, 46.81], [6.32, 4.82, 44.44], [1.58, 6.67, 44.5], [2.76, 4.93, 42.48], [0.22, 3.22, 42.48], [6.56, 4.93, 40.39], [1.49, 6.64, 40.39], [2.76, 4.93, 38.3], [0.22, 3.22, 38.3], [6.56, 4.93, 36.21], [1.49, 6.64, 36.21], [2.76, 4.93, 34.12], [0.22, 3.22, 34.12], [6.79, 5.04, 32.22], [1.39, 6.64, 32.09], [3.03, 5.01, 29.68], [0.12, 3.17, 29.96], [7.1, 4.81, 27.89], [1.5, 6.58, 27.76], [1.32, 1.4, 48.63], [4.14, 3.27, 48.85], [5.2, 1.45, 46.99], [2.84, 10.1, 46.81], [1.25, 1.4, 44.44], [4.11, 3.25, 44.5], [5.29, 1.51, 42.48], [2.76, 10.06, 42.48], [1.49, 1.51, 40.39], [4.03, 3.22, 40.39], [5.29, 1.51, 38.3], [2.76, 10.06, 38.3], [1.49, 1.51, 36.21], [4.03, 3.22, 36.21], [5.29, 1.51, 34.12], [2.76, 10.06, 34.12], [1.76, 1.51, 32.07], [3.96, 3.15, 32.07], [5.36, 1.42, 29.77], [2.61, 10.05, 29.86], [1.59, 1.69, 28.2], [3.89, 3.04, 27.95], [3.86, 8.24, 48.63], [6.67, 10.1, 48.85], [0.13, 8.29, 46.99], [5.38, 6.68, 46.81], [3.78, 8.24, 44.44], [6.65, 10.09, 44.5], [0.22, 8.35, 42.48], [5.29, 6.64, 42.48], [4.03, 8.35, 40.39], [6.56, 10.06, 40.39], [0.22, 8.35, 38.3], [5.29, 6.64, 38.3], [4.03, 8.35, 36.21], [6.56, 10.06, 36.21], [0.22, 8.35, 34.12], [5.29, 6.64, 34.12], [4.22, 8.46, 32.21], [6.48, 9.99, 32.09], [0.3, 8.39, 29.69], [5.37, 6.47, 29.22], [4.36, 8.33, 27.2], [6.46, 10.03, 27.69]], "relaxed_positions_A": [[4.02, 5.11, 7.3], [6.89, 0.66, 7.15], [4.86, 2.61, 7.34], [6.08, 6.34, 8.4], [6.07, 8.96, 8.25], [0.96, 7.55, 8.29], [3.69, 7.57, 8.42], [5.27, 7.68, 8.85], [5.23, 2.58, 8.92], [1.15, 0.05, 8.61], [1.86, 5.06, 8.56], [6.86, 2.46, 9.11], [1.88, 2.54, 9.19], [4.63, 3.93, 9.65], [4.53, 1.31, 9.68], [5.25, 7.79, 10.5], [6.91, 10.25, 10.77], [6.91, 5.06, 10.69], [3.13, 9.6, 10.54], [3.14, 5.84, 10.76], [0.89, 7.67, 10.93], [1.75, 1.25, 11.89], [1.76, 3.87, 11.88], [4.35, 2.55, 12.11], [7.04, 2.58, 12.3], [1.04, 2.56, 12.58], [1.04, 7.69, 12.58], [4.85, 5.13, 12.58], [4.85, 0.0, 12.58], [2.66, 7.69, 12.88], [5.32, 7.69, 13.09], [0.32, 9.01, 13.24], [0.32, 6.38, 13.24], [1.2, 2.56, 14.21], [2.77, 5.13, 14.47], [2.77, 0.0, 14.47], [6.58, 4.43, 14.47], [6.58, 0.7, 14.47], [4.34, 2.56, 14.73], [5.23, 6.38, 15.7], [5.23, 9.01, 15.7], [0.22, 7.69, 15.85], [2.89, 7.69, 16.06], [4.5, 7.69, 16.37], [4.5, 2.56, 16.37], [0.7, 0.0, 16.37], [0.7, 5.13, 16.37], [6.11, 2.56, 16.67], [1.17, 2.56, 16.88], [3.77, 3.88, 17.03], [3.77, 1.25, 17.03], [4.66, 7.69, 18.0], [6.23, 0.0, 18.26], [6.23, 5.13, 18.26], [2.42, 9.56, 18.26], [2.42, 5.83, 18.26], [0.19, 7.69, 18.52], [1.07, 1.25, 19.49], [1.07, 3.88, 19.49], [3.68, 2.56, 19.64], [6.34, 2.56, 19.85], [0.35, 2.57, 20.16], [0.34, 7.7, 20.16], [4.11, 5.14, 20.16], [4.19, 10.26, 20.09], [1.95, 7.69, 20.5], [4.65, 7.73, 20.63], [7.22, 9.0, 20.83], [7.23, 6.39, 20.85], [0.5, 2.6, 21.8], [2.08, 5.13, 22.02], [2.07, 0.08, 21.97], [5.84, 4.39, 21.95], [5.89, 0.69, 22.18], [3.69, 2.47, 22.17], [4.39, 6.41, 23.19], [4.46, 9.01, 23.07], [7.18, 7.64, 23.49], [2.23, 7.82, 23.99], [3.84, 7.77, 23.88], [3.67, 2.55, 23.82], [0.15, 10.19, 23.92], [7.16, 5.14, 24.07], [5.25, 2.67, 24.23], [0.39, 2.79, 24.57], [2.87, 3.91, 24.26], [2.84, 1.28, 24.39], [4.57, 7.77, 25.45], [4.93, 5.03, 25.37], [1.7, 9.75, 25.63], [6.3, 4.73, 48.6], [1.51, 6.59, 48.82], [2.57, 4.78, 46.96], [0.21, 3.17, 46.78], [6.23, 4.73, 44.4], [1.48, 6.57, 44.47], [2.67, 4.84, 42.45], [0.13, 3.13, 42.45], [6.47, 4.84, 40.36], [1.4, 6.55, 40.36], [2.67, 4.84, 38.27], [0.13, 3.13, 38.27], [6.47, 4.84, 36.18], [1.4, 6.55, 36.18], [2.67, 4.84, 34.09], [0.13, 3.13, 34.09], [6.78, 4.98, 32.18], [1.37, 6.58, 32.08], [3.0, 4.98, 29.69], [0.14, 3.13, 30.02], [7.06, 4.81, 27.98], [1.48, 6.56, 27.8], [1.23, 1.31, 48.6], [4.05, 3.17, 48.82], [5.11, 1.36, 46.96], [2.75, 10.0, 46.78], [1.16, 1.31, 44.4], [4.02, 3.16, 44.47], [5.2, 1.42, 42.45], [2.67, 9.96, 42.45], [1.4, 1.42, 40.36], [3.93, 3.13, 40.36], [5.2, 1.42, 38.27], [2.67, 9.96, 38.27], [1.4, 1.42, 36.18], [3.93, 3.13, 36.18], [5.2, 1.42, 34.09], [2.67, 9.96, 34.09], [1.76, 1.48, 32.04], [3.94, 3.13, 32.07], [5.36, 1.41, 29.77], [2.61, 10.03, 29.86], [1.6, 1.69, 28.22], [3.9, 3.02, 27.97], [3.77, 8.15, 48.6], [6.58, 10.01, 48.82], [0.04, 8.2, 46.96], [5.29, 6.58, 46.78], [3.69, 8.15, 44.4], [6.56, 9.99, 44.47], [0.13, 8.25, 42.45], [5.2, 6.55, 42.45], [3.93, 8.25, 40.36], [6.47, 9.96, 40.36], [0.13, 8.25, 38.27], [5.2, 6.55, 38.27], [3.93, 8.25, 36.18], [6.47, 9.96, 36.18], [0.13, 8.25, 34.09], [5.2, 6.55, 34.09], [4.18, 8.4, 32.17], [6.43, 9.92, 32.07], [0.28, 8.41, 29.65], [5.34, 6.48, 29.33], [4.33, 8.33, 27.2], [6.47, 10.03, 27.73]], "largest_force_eV_per_A": 0.049}, "notes_on_the_results": {"warnings": ["Ba₃SiO₅'s bare levels, and so the dipole, are those of its partly filled plane, and may be far from a real surface's. So may the line-up, where the crystals hardly bond."]}, "run_times": ["structure search with the learned potential PET-MAD and D3 (156 atoms): 438 s on 16 vCPUs (Intel Xeon).", "r²SCAN+rVV10 potentials and edges of a bulk crystal in our DFT code, 2 runs (2 to 18 atoms): 3 to 9 s each on 16 vCPUs (AMD EPYC).", "HSE06 band edges of a bulk crystal in our DFT code, 2 runs (2 to 18 atoms): 5 to 22 s each on 16 vCPUs (AMD EPYC, Intel Xeon).", "r²SCAN+rVV10 relaxation of a slab in our DFT code, 3 runs (66 to 156 atoms): 42 to 797 s each on 16 vCPUs (AMD EPYC, Intel Xeon).", "r²SCAN+rVV10 single point of a slab in our DFT code, 3 runs (66 to 156 atoms): 46 to 475 s each on 16 vCPUs (AMD EPYC)."]}